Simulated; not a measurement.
{"property": "the segregation of a surface solute to a step, and its effect on the step's energy", "crystal": "fcc Cu", "terrace": "(111)", "step": "the A step (close-packed, with a square microfacet)", "guest": "Ag", "series": ["Solutes at the A step (close-packed, with a square microfacet) on Cu(111), by the guest", "Ag as a solute at steps, by the surface and its step"], "method": "Plane-wave PAW DFT in VASP 6.6.1, in r²SCAN+rVV10, PBEsol and RPBE, with the datasets Cu and Ag (made for PBE), a cutoff of 400 eV and 0.3 eV of first-order Methfessel–Paxton smearing, from which the energies are extrapolated to none. In rVV10, b is 11.95. PBEsol relaxed the atoms, keeping their symmetry, until no force passed 0.020 eV/Å, with rough real-space projectors and 8 k-points in the whole zone. Each method's energy is a single point on that structure, stretched to the method's own bulk lattice, on 21 k-points in PBEsol and as dense a mesh in the others. The runs have no spin. There is no spin–orbit, zero-point or thermal term. No reconstruction was tried, though some real faces and edges have one. The slab is a (557) vicinal face of 84 atoms, about 5 layers thick with its lowest 42 atoms held, whose terraces are 12.4 Å wide. It has one guest in each 7.6 Å along the steps. All sites share that cell and k-mesh, and the single points have a dipole correction.", "definitions": "The guest took the place of one Cu atom in the top layer: in the terrace's middle, in the step's edge, or in its foot, which is the lower terrace's first bare row. It was also added against the step, where the next row would begin, and in each sort of hollow in the terrace's middle. Those slabs have one more Cu atom, which is counted at the bulk metal's energy, as if it came from a kink. Deeper sites, kinks and pairs of guests weren't tried, and any of them may lie lower. The binding is the lowest energy in the terrace's middle less the lowest at the step, so a positive one means that the guest gathers at steps. The ratio of occupancies is the Boltzmann factor of that alone, for dilute guests in equilibrium. The change in the step's energy is for moving one guest from the terraces to each 7.6 Å of step. Distances are PBEsol's, with the edge and the terrace's plane taken at the unrelaxed sites, and neighbours' coordinates are along the step, across it towards the lower terrace, and up from the terrace. A change in the work function is from the clean slab's, is converged only to about 0.04 eV, and is left out where a run's density hadn't settled enough for that.", "known_errors": "This method missed our check against 30 observations of whether a guest gathers at steps, which asked it to beat always guessing steps. The sign of r²SCAN+rVV10's binding was right in 27 of the 29 that it was run on, and PBEsol's and RPBE's in 28 of 30, exactly as many as by that guess. Every wrong sign was that of a binding within about 0.06 eV of zero, and r²SCAN+rVV10's for Fe in Pt compared unlike magnetic states. The test is weak: only two of the observed guests stay on terraces, several were seen as rows and not as single atoms, and it doesn't test the binding's size. Those counts are for our usual k-mesh. On a denser one, r²SCAN+rVV10's binding of S on Cu(100) goes from just under zero to 0.02 eV, which makes that sign wrong too. The cell's size is the largest numerical error that we found. In PBEsol tests of guests on Cu, Mo and Ru, terraces about 1.5 times as wide moved the binding by 0.01 to 0.12 eV, which is 5 to 40% of those over 0.1 eV. From five to seven layers, that of Cu in Mo ranged from 0.30 to 0.35 eV. From five to eight, that of In in Cu fell from 0.13 to 0.09 eV, though on a denser k-mesh only from 0.11 to 0.10. Denser meshes moved four guests' bindings by at most 0.02 eV (17%), but that of S on a thinner slab of Cu(100) from 0.03 to 0.06 eV. For 40 guests on Cu and Ag that we chose for their sensitivity to the mesh, one 1.4 times as dense each way as our usual one moved the bindings by a median of 0.03 eV and by at most 0.05 eV, and those over 0.1 eV by 4 to 30%. On Al, a mesh 1.7 times as dense each way as our usual one moved them by up to 0.05 eV, which took that of Ag from 0.25 to 0.20 eV (20%). Relaxing in each method moved those of In and O on Cu, which have no spin, by under 0.01 eV (5%). In r²SCAN+rVV10 it lowered that of Mo in Cu, whose moment differs between methods, by 0.03 eV (19%). Randomly moved starts found no lower site in four cases.", "binding_to_the_step_eV": {"r²SCAN+rVV10": 0.19, "PBEsol": 0.17, "RPBE": 0.18}, "agreement": "The methods agree on its sign, and their range is 14% of their mean.", "energies_relative_to_that_in_the_terrace_eV": {"in the edge": {"r²SCAN+rVV10": -0.19, "PBEsol": -0.17, "RPBE": -0.18}, "in the foot": {"r²SCAN+rVV10": 0.06, "PBEsol": 0.05, "RPBE": 0.07}, "added against the step": {"r²SCAN+rVV10": -0.09, "PBEsol": -0.03, "RPBE": -0.14}, "added on the terrace": {"r²SCAN+rVV10": 0.43, "PBEsol": 0.5, "RPBE": 0.21}}, "lowest_at_the_step": {"r²SCAN+rVV10": "in the edge", "PBEsol": "in the edge", "RPBE": "in the edge, or added against the step, within 0.05 eV"}, "check_of_the_k_mesh": "On the relaxations' mesh, which is about 1.5 times as coarse each way, PBEsol's binding changes by +12 meV (7%), and its energies relative to the terrace by up to 43 meV.", "log10_of_the_ratio_of_the_best_step_site's_occupancy_to_the_best_terrace_site's": {"25 °C": {"r²SCAN+rVV10": 3.3, "PBEsol": 2.8, "RPBE": 3.1}, "200 °C": {"r²SCAN+rVV10": 2.1, "PBEsol": 1.8, "RPBE": 1.9}, "400 °C": {"r²SCAN+rVV10": 1.5, "PBEsol": 1.3, "RPBE": 1.4}}, "change_in_the_step's_energy_at_this_coverage_meV_per_ang": {"r²SCAN+rVV10": -26, "PBEsol": -22, "RPBE": -23}, "clean_step_energy_from_thicker_slabs_meV_per_ang": {"r²SCAN+rVV10": 132, "PBEsol": 125, "RPBE": 91}, "sites": [{"site": 1, "place": "in the terrace", "nearest_atoms": "6 Cu of the terrace at 2.58 Å and 3 Cu beneath the surface at 2.72 Å", "above_the_terrace's_plane_ang": 0.23, "energy_relative_to_that_in_the_terrace_eV": {"r²SCAN+rVV10": 0.0, "PBEsol": 0.0, "RPBE": 0.0}, "change_in_the_work_function_eV": {"PBEsol": -0.02}, "neighbours_from_the_guest_ang": ["Cu 2.56 0.00 -0.26", "Cu -2.56 0.00 -0.26", "Cu -1.29 2.22 -0.27", "Cu 1.29 2.22 -0.27", "Cu -1.29 -2.22 -0.25", "Cu 1.29 -2.22 -0.25", "Cu -1.26 -0.74 -2.29", "Cu 1.26 -0.74 -2.29", "Cu 0.00 1.46 -2.30"]}, {"site": 2, "place": "in the edge", "nearest_atoms": "2 Cu of the edge at 2.59 Å, 1 Cu of the foot at 2.62 Å, 2 Cu beneath the surface at 2.64 Å and 2 Cu of the terrace at 2.64 Å", "beyond_the_edge_ang": 0.06, "above_the_edge_ang": 0.09, "energy_relative_to_that_in_the_terrace_eV": {"r²SCAN+rVV10": -0.19, "PBEsol": -0.17, "RPBE": -0.18}, "change_in_the_work_function_eV": {"PBEsol": -0.05}, "neighbours_from_the_guest_ang": ["Cu 2.57 -0.19 -0.22", "Cu -2.57 -0.19 -0.22", "Cu 0.00 1.46 -2.17", "Cu 1.26 -0.76 -2.19", "Cu -1.26 -0.76 -2.19", "Cu 1.27 -2.31 -0.15", "Cu -1.27 -2.31 -0.15"]}, {"site": 3, "place": "in the foot", "nearest_atoms": "1 Cu of the edge at 2.54 Å, 2 Cu of the terrace at 2.56 Å, 2 Cu of the foot at 2.58 Å and 5 Cu beneath the surface at 2.63 to 2.76 Å", "beyond_the_edge_ang": 1.55, "above_the_edge_ang": -1.81, "energy_relative_to_that_in_the_terrace_eV": {"r²SCAN+rVV10": 0.06, "PBEsol": 0.05, "RPBE": 0.07}, "neighbours_from_the_guest_ang": ["Cu 0.00 -1.80 1.79", "Cu 1.30 2.19 -0.28", "Cu -1.30 2.19 -0.28", "Cu 2.57 -0.04 -0.23", "Cu -2.57 -0.04 -0.23", "Cu 1.27 -2.29 -0.29", "Cu -1.27 -2.29 -0.29", "Cu 0.00 1.37 -2.30", "Cu 1.26 -0.82 -2.31", "Cu -1.26 -0.82 -2.31"]}, {"site": 4, "place": "added against the step", "nearest_atoms": "2 Cu of the foot at 2.57 Å, 1 Cu of the terrace at 2.60 Å and 2 Cu of the edge at 2.62 Å", "beyond_the_edge_ang": 2.2, "above_the_edge_ang": 0.05, "energy_relative_to_that_in_the_terrace_eV": {"r²SCAN+rVV10": -0.09, "PBEsol": -0.03, "RPBE": -0.14}, "neighbours_from_the_guest_ang": ["Cu 1.29 -0.70 -2.11", "Cu -1.29 -0.70 -2.11", "Cu 0.00 1.49 -2.13", "Cu 1.27 -2.29 -0.15", "Cu -1.27 -2.29 -0.15"]}, {"site": 5, "place": "added on the terrace, in an fcc hollow", "nearest_atoms": "3 Cu of the terrace at 2.53 Å", "above_the_terrace's_plane_ang": 2.0, "energy_relative_to_that_in_the_terrace_eV": {"r²SCAN+rVV10": 0.43, "PBEsol": 0.5, "RPBE": 0.21}, "change_in_the_work_function_eV": {"PBEsol": -0.41}, "neighbours_from_the_guest_ang": ["Cu -1.29 -0.73 -2.05", "Cu 1.29 -0.73 -2.05", "Cu 0.00 1.48 -2.06"]}, {"site": 6, "place": "added on the terrace, in an hcp hollow", "nearest_atoms": "3 Cu of the terrace at 2.53 to 2.54 Å", "above_the_terrace's_plane_ang": 2.01, "energy_above_this_place's_lowest_in_the_relaxations_eV": {"PBEsol": 0.04}}], "clean_slab_in_PBEsol": {"work_function_eV": 4.79, "atom_of_the_terrace": {"neighbours_within_3.0_ang": 9, "filled_d_states'_centre_relative_to_the_Fermi_level_eV": -2.6}, "atom_of_the_foot": {"neighbours_within_3.0_ang": 10, "filled_d_states'_centre_relative_to_the_Fermi_level_eV": -2.67}, "atom_of_the_edge": {"neighbours_within_3.0_ang": 7, "filled_d_states'_centre_relative_to_the_Fermi_level_eV": -2.42}}, "bulk_lattices_ang": {"r²SCAN+rVV10": {"a": 3.571}, "PBEsol": {"a": 3.57}, "RPBE": {"a": 3.677}}, "run_times": ["r²SCAN+rVV10 fit of a bulk lattice, in VASP (1 atoms): 269 s on 16 vCPUs (AMD EPYC).", "PBEsol fit of a bulk lattice, in VASP (1 atoms): 50 s on 16 vCPUs (AMD EPYC).", "RPBE fit of a bulk lattice, in VASP (1 atoms): 55 s on 16 vCPUs (AMD EPYC).", "PBEsol relaxation of a slab, in VASP (28 atoms): 550 s on 16 vCPUs (AMD EPYC).", "PBEsol relaxation of a slab, in VASP, 6 runs (84 to 85 atoms): 845 to 1,561 s each on 32 vCPUs (AMD EPYC, Intel Xeon).", "PBEsol single point of a slab, in VASP, 7 runs (84 to 85 atoms): 611 to 1,036 s each on 32 vCPUs (AMD EPYC, Intel Xeon).", "r²SCAN+rVV10 single point of a slab, in VASP, 5 runs (84 to 85 atoms): 1,173 to 1,637 s each on 32 vCPUs (AMD EPYC).", "RPBE single point of a slab, in VASP, 5 runs (84 to 85 atoms): 801 to 1,556 s each on 32 vCPUs (AMD EPYC, Intel Xeon)."]}